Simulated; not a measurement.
{"material": "Fm-3m NdSe(100) on F-43m TmNiSb(110)", "family": "metals on semiconductors and insulators", "design": {"substrate": "TmNiSb", "film": "NdSe", "fit": 1}, "method": "One abrupt interface between two stoichiometric slabs in vacuum, at 0 K, with the film strained to the substrate. Indices are on the axes of each space group's standard setting. Each crystal was relaxed beforehand in r²SCAN+rVV10 in VASP. The learned potential PET-MAD ranked its faces and endings, and with D3 chose the arrangement, and but for magnetic metals and some other magnets set the film's thinning and inner displacements and each slab's far face, which DFT holds as they are. r²SCAN+rVV10 in our DFT code (PAW, 480 eV, dipole correction) relaxed up to 6 Å on each side of the interface, and the same atoms of each slab alone, for up to three pairs of endings. The values are those of the pair with the highest work of separation less the cost of its two cuts, which is the potential's less what the bare slabs gain in DFT. Band edges are those of the unstrained bulk crystals in HSE06, plus any spin–orbit shift from r²SCAN in VASP, lined up by the atoms' potentials in each slab's middle, and followed to the interface along any field there.", "check_against_measurements": {"summary": "The barriers were compared with published measurements on 249 pairs, whatever face was measured and with a pair's two barriers related by its measured gap, and were 0.45 eV off for electrons and 0.53 for holes (root mean square), with the largest misses on wide gaps. Their differences between two substrates under one metal beat predicting none, though for electrons only narrowly without the gaps of over 5 eV, but those between two metals on one substrate didn't: they were 0.44 eV off against 0.38, though 70% of those measured at 0.2 eV or more had the right sign. The works were compared with those of 62 pairs, mostly from liquid drops on ceramics or glass and then raised by 28% (the median by which the solid metals' calculated surface energies exceed their liquids' measured surface tensions), and were 0.76 J/m² too high on average, most of all on nitrides, SiC and diamond, and their differences were worse than predicting none (1.04 against 0.54 J/m²). The dipole is unchecked. Where two metals' barriers were calculated to differ by 0.65 eV or more, the measured difference was typically a third of that, so a ranking of metals is the calculation's, and may not hold in real contacts. The 25 electron barriers that were calculated at 0.6 eV or less, with 1.5 eV or more for holes, were 0.5 eV too low on average. About a fifth of the library was added after this comparison: most of its magnets, ordered alloys and semimetals, every crystal of over 24 atoms, and those with Pr, Nd or a noble gas. Eleven electron barriers with those metals, seven of them Cr's, were then 0.77 eV off, or 0.43 without Cr on BN, which was 2.2 eV too low. Three more were stopped unfinished.", "properties": {"electron barrier": {"bar": "missed, with an error in a change of substrate of 0.63 eV, against a bar of 0.40 and 1.31 for predicting no change", "least_change_taken_as_resolved": "0.65 eV"}, "hole barrier": {"bar": "missed, with an error in a change of substrate of 0.80 eV, against a bar of 0.40 and 1.71 for predicting no change", "least_change_taken_as_resolved": "0.8 eV"}}, "failed": {"a barrier's change between two metals on one substrate": "an error of 0.44 eV, against a bar of 0.40 and 0.38 for predicting no change", "work of separation": "an error in a change of 1.04 J/m², against a bar of 0.45 and 0.54 for predicting no change"}}, "warnings": ["The 4f electrons of Nd and Tm are held in the core, as for a trivalent atom, by pslibrary's PAW files with an added f projector that was set by agreement with VASP.", "Nothing tests how far the two crystals would react in time, or whether this interface could be grown. Other faces, endings or oxygen contents can give very different values."], "caution": "Some of these results are doubtful; see the notes after them.", "substrate": {"formula": "TmNiSb", "space_group": "F-43m", "lattice_lengths_A": [6.233, 6.233, 6.233], "face": "(110)", "cells_in_the_ending": 1, "outer_planes_before_relaxing": "TmNiSb, TmNiSb at 2.2 Å", "on_the_relaxed_bare_face": "each element's outermost atom lies at a depth of 0.0 Å for Sb, 0.1 Å for Tm and 0.3 Å for Ni", "hse06_gap_eV": 0.38, "r2scan_rvv10_gap_without_spin_orbit_coupling_eV": 0.36, "spin_orbit_coupling_included": true, "bare_ionisation_energy_eV": 3.91, "bare_electron_affinity_eV": 3.53}, "film": {"formula": "NdSe", "space_group": "Fm-3m", "lattice_lengths_A": [5.956, 5.956, 5.956], "face": "(100)", "cells_in_the_ending": 1, "outer_planes_before_relaxing": "NdSe, NdSe at 3.0 Å", "on_the_relaxed_bare_face": "each element's outermost atom lies at a depth of 0.0 Å for Se and 0.3 Å for Nd", "note": "The lattice lengths are the unstrained crystal's, and the bare levels the strained film's.", "bare_work_function_eV": 2.52}, "fit": "3 cells of NdSe(100) on 2 of TmNiSb(110), with [011] along [1-10], in 54.9 Å² and 84 atoms; the film is strained by +4.7% and −1.3% in the plane and −0.2% along its normal", "values": {"electron_barrier_eV": 0.41, "hole_barrier_eV": -0.03, "work_of_separation_J_per_m2": 1.54, "shortest_distance_across_A": 2.7, "interface_dipole_eV": -1.42}, "standard_errors": {"electron_barrier_eV": 0.2, "hole_barrier_eV": 0.2, "interface_dipole_eV": 0.2}, "definitions": {"electron_barrier_eV": "The substrate's conduction edge less the Fermi level.", "hole_barrier_eV": "The Fermi level less the substrate's valence edge.", "work_of_separation_J_per_m2": "The energy to part the interface into two relaxed slabs, with the film still strained.", "shortest_distance_across_A": "The shortest distance between an atom of the substrate and one of the film.", "interface_dipole_eV": "How far joining raises the film's levels against the substrate's, from where a common vacuum level puts them.", "standard_errors": "Rough allowances for tied endings, a field in a slab, charge in r²SCAN's bands or a semimetal's gap on the k-mesh. They aren't statistical, and leave out the method's own error."}, "search": ["the learned potential PET-MAD, with D3's dispersion, relaxed 32 placings, and has a work of separation of 1.52 J/m² for this one", "TmNiSb ends, before relaxing and in one cell of its face, in TmNiSb, TmNiSb at 2.2 Å", "NdSe ends, before relaxing and in one cell of its face, in NdSe, NdSe at 3.0 Å", "the potential has no spin, and was given Y in place of Tm and La in place of Nd"], "other_endings": [], "bonding": "shortest distance across 2.70 Å (Nd–Ni, the film's atom first); contacts within 1.17 times their covalent radii and 0.7 Å of both atoms' shortest: Nd–Ni 5.5 per nm² at 2.70–3.40 Å, Se–Tm 3.6 per nm² at 3.03–3.25 Å, Nd–Sb 7.3 per nm² at 3.35–3.37 Å, Nd–Tm 3.6 per nm² at 3.70 Å", "structure": {"cell_A": [[4.408, 0.0, 0.0], [0.0, 12.467, 0.0], [0.0, 0.0, 46.08]], "symbols": "Tm Ni Sb Tm Ni Sb Tm Ni Sb Tm Ni Sb Tm Ni Sb Tm Ni Sb Tm Ni Sb Tm Ni Sb Tm Ni Sb Tm Ni Sb Tm Ni Sb Tm Ni Sb Tm Ni Sb Tm Ni Sb Tm Ni Sb Tm Ni Sb Tm Ni Sb Tm Ni Sb Tm Ni Sb Tm Ni Sb Nd Se Nd Se Nd Se Nd Se Nd Se Nd Se Nd Se Nd Se Nd Se Nd Se Nd Se Nd Se", "substrate_atoms": 60, "positions_from_the_learned_potential_A": [[2.2, 3.17, 6.85], [4.4, 1.49, 7.05], [2.2, 6.29, 6.79], [0.0, 0.0, 9.13], [2.2, 4.65, 9.12], [4.41, 3.13, 9.1], [2.2, 3.12, 11.37], [0.0, 1.56, 11.37], [2.2, 0.0, 11.37], [4.41, 0.0, 13.57], [2.2, 4.67, 13.57], [0.0, 3.12, 13.57], [2.2, 3.12, 15.78], [0.0, 1.56, 15.78], [2.2, 0.0, 15.78], [0.0, 0.0, 17.98], [2.2, 4.67, 17.98], [4.41, 3.12, 17.98], [2.2, 3.12, 20.18], [4.41, 1.56, 20.18], [2.2, 0.0, 20.18], [0.0, 12.46, 22.45], [2.21, 4.67, 22.4], [4.41, 3.11, 22.41], [2.21, 3.13, 24.61], [0.0, 1.51, 24.7], [2.2, 12.46, 24.77], [0.0, 0.1, 27.09], [2.21, 4.71, 26.79], [0.0, 3.21, 26.81], [2.2, 9.4, 6.85], [4.4, 7.72, 7.05], [2.2, 0.06, 6.79], [0.0, 6.24, 9.13], [2.2, 10.88, 9.12], [4.41, 9.36, 9.1], [2.2, 9.35, 11.37], [0.0, 7.79, 11.37], [2.2, 6.23, 11.37], [4.41, 6.23, 13.57], [2.2, 10.91, 13.57], [0.0, 9.35, 13.57], [2.2, 9.35, 15.78], [0.0, 7.79, 15.78], [2.2, 6.23, 15.78], [0.0, 6.23, 17.98], [2.2, 10.91, 17.98], [4.41, 9.35, 17.98], [2.2, 9.35, 20.18], [4.41, 7.79, 20.18], [2.2, 6.23, 20.18], [0.0, 6.24, 22.41], [2.2, 10.9, 22.44], [0.0, 9.35, 22.44], [2.21, 9.38, 24.69], [0.0, 7.8, 24.65], [2.21, 6.27, 24.64], [0.0, 6.25, 26.92], [2.21, 10.94, 27.12], [0.0, 9.34, 26.91], [0.01, 1.74, 39.0], [2.21, 3.82, 39.29], [2.21, 3.82, 36.12], [0.01, 1.74, 36.1], [0.01, 1.76, 33.09], [2.21, 3.84, 32.89], [2.21, 3.82, 29.33], [0.0, 1.62, 29.99], [0.01, 10.05, 39.0], [2.21, 12.13, 39.29], [2.21, 12.13, 36.12], [0.01, 10.05, 36.1], [0.01, 10.03, 33.2], [2.21, 12.13, 33.12], [2.21, 12.06, 30.12], [0.0, 10.05, 30.31], [0.01, 5.9, 39.0], [2.21, 7.97, 39.29], [2.21, 7.97, 36.12], [0.01, 5.89, 36.1], [0.01, 5.9, 33.0], [2.21, 7.95, 32.97], [2.21, 8.28, 29.29], [0.0, 6.05, 29.9]], "relaxed_positions_A": [[2.2, 3.17, 6.85], [4.4, 1.49, 7.05], [2.2, 6.29, 6.79], [0.0, 0.0, 9.13], [2.2, 4.65, 9.12], [4.41, 3.13, 9.1], [2.2, 3.12, 11.37], [0.0, 1.56, 11.37], [2.2, 0.0, 11.37], [4.41, 0.0, 13.57], [2.2, 4.67, 13.57], [0.0, 3.12, 13.57], [2.2, 3.12, 15.78], [0.0, 1.56, 15.78], [2.2, 0.0, 15.78], [0.0, 0.0, 17.98], [2.2, 4.67, 17.98], [4.41, 3.12, 17.98], [2.2, 3.12, 20.18], [4.41, 1.56, 20.18], [2.2, 0.0, 20.18], [0.0, 12.47, 22.42], [2.2, 4.68, 22.36], [4.41, 3.12, 22.38], [2.2, 3.15, 24.56], [0.0, 1.54, 24.62], [2.2, 12.47, 24.69], [0.0, 0.11, 26.96], [2.2, 4.79, 26.68], [0.0, 3.23, 26.73], [2.2, 9.4, 6.85], [4.4, 7.72, 7.05], [2.2, 0.06, 6.79], [0.0, 6.24, 9.13], [2.2, 10.88, 9.12], [4.41, 9.36, 9.1], [2.2, 9.35, 11.37], [0.0, 7.79, 11.37], [2.2, 6.23, 11.37], [4.41, 6.23, 13.57], [2.2, 10.91, 13.57], [0.0, 9.35, 13.57], [2.2, 9.35, 15.78], [0.0, 7.79, 15.78], [2.2, 6.23, 15.78], [0.0, 6.23, 17.98], [2.2, 10.91, 17.98], [4.41, 9.35, 17.98], [2.2, 9.35, 20.18], [4.41, 7.79, 20.18], [2.2, 6.23, 20.18], [0.0, 6.24, 22.38], [2.2, 10.93, 22.4], [0.0, 9.37, 22.39], [2.2, 9.38, 24.62], [0.0, 7.83, 24.55], [2.2, 6.29, 24.54], [0.0, 6.27, 26.8], [2.2, 10.95, 27.06], [0.0, 9.36, 26.78], [-0.0, 1.67, 38.72], [2.2, 3.75, 39.01], [2.21, 3.75, 35.84], [0.0, 1.67, 35.82], [0.0, 1.67, 32.89], [2.21, 3.76, 32.71], [2.21, 3.81, 29.2], [0.0, 1.49, 29.9], [-0.0, 9.98, 38.72], [2.2, 12.06, 39.01], [2.21, 12.06, 35.84], [0.0, 9.98, 35.82], [0.0, 9.96, 32.99], [2.21, 12.06, 32.87], [2.21, 11.9, 29.86], [0.0, 9.93, 30.16], [-0.0, 5.83, 38.72], [2.2, 7.91, 39.01], [2.21, 7.9, 35.84], [0.0, 5.83, 35.82], [0.0, 5.83, 32.81], [2.21, 7.89, 32.8], [2.21, 8.2, 29.05], [0.0, 5.96, 29.81]], "largest_force_eV_per_A": 0.024}, "notes_on_the_results": {"known_limit": "Against measurements of liquid metals on crystals with a gap, this method's works of separation did worse than predicting no change. They are those of ideal, clean faces, and can be many times the measured ones, above all on diamond, SiC and nitrides. Where our DFT code holds a lanthanide's 4f shell in the core, it uses pslibrary's PAW files with an added f projector. That projector was set by agreement with VASP, so a repeat in VASP isn't wholly independent. ", "warnings": ["The Fermi level has reached r²SCAN's own valence band, whose carriers hold it back, so the barriers are less sure. The edges are read just behind the relaxed atoms.", "A negative barrier's size isn't reliable, since the edges were corrected after the charge had settled, and the k-mesh misses the band's extremum. It means that there is little or no barrier, and that the other is about the gap."]}, "run_times": ["structure search with the learned potential PET-MAD and D3 (84 atoms): 95 s on 16 vCPUs (AMD EPYC).", "r²SCAN+rVV10 potentials and edges of a bulk crystal in our DFT code (3 atoms): 7 s on 16 vCPUs (AMD EPYC).", "HSE06 band edges of a bulk crystal in our DFT code (3 atoms): 15 s on 16 vCPUs (AMD EPYC).", "r²SCAN+rVV10 relaxation of a slab in our DFT code, 3 runs (24 to 84 atoms): 69 to 367 s each on 16 vCPUs (AMD EPYC, Intel Xeon).", "r²SCAN+rVV10 single point of a slab in our DFT code, 3 runs (24 to 84 atoms): 86 to 560 s each on 16 vCPUs (AMD EPYC, Intel Xeon)."]}